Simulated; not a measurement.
{"reaction": "Pt(CH3)2(CO)2 + SiH4 → Pt(SiH3)(CH3)(CO)2 + CH4", "what": "Silylation in the gas: the SiH3 of SiH4 takes the place of CH3 on Pt, and that leaves with its H.", "about": "One reaction of two uncharged molecules in the gas. The first is a precursor for atomic layer or chemical vapour deposition, a fragment of one or the product of its earlier exchanges, and the other a co-reactant, etchant, by-product or radical that it may meet. Such reactions run where doses overlap, and are only analogues of those on a surface. The reaction was listed by rule, so the same pair may react faster in another way, and its molecules may never have been made. Each is taken as a monomer, though some, such as BH3 and many of Al's, dimerise. Formulas show which atoms are joined, and no multiple bonds.", "method": {"program": "PySCF 2.15.1, in Gaussian basis sets with density fitting. Elements beyond Kr have scalar-relativistic core potentials, and lighter ones no relativity.", "search": "The learned potential OrbMol-v2 searched each molecule's shapes, conformers and spins. It sought the path from random guesses with the bonds half made, and by drawing the free molecules together, and followed each saddle down on both sides. Isomers of one complex are taken to interconvert freely.", "structures": "The lowest few forms of each molecule and the lowest path's saddles were relaxed in ωB97X-D3(BJ), in def2-TZVP with def2-SVP on C and H. So were that path's intermediates, and the reactants' complex and the deepest one where the potential binds them by over 34 kJ/mol, in one whole spin. That functional also gave the harmonic vibrations (by finite differences), the dipoles, the Mayer bond orders and the Hirshfeld charges, whose free atoms are spherical, spin-restricted Hartree–Fock ones.", "energies": "Single points on those structures in def2-TZVPD, with no counterpoise correction. ωB97M-V is the main method, and each molecule has the spin that is lowest in it. Open shells are unrestricted, and so is a singlet saddle, pair's complex or molecule with a partly filled d shell, where ωB97X-D3(BJ) finds that lower. Those states were tested for stability only in that functional, from which the others start. The d⁰ molecules of Cr, Ru and Os were tested too, unless a doubt says otherwise, but are taken as open shells only where all four functionals prefer that by 8 kJ/mol or more, since exact exchange favours it. Other singlet molecules are restricted and untested. r²SCAN has no exact exchange, and usually puts barriers too low. Spin–orbit coupling is left out, but for the levels of free O, OH and halogen atoms, which are from separate first-order PBE0 runs in our DFT code.", "CCSD(T)": "On restricted Hartree–Fock orbitals with a frozen core, in def2-TZVPP, plus MP2's change on going to def2-QZVPP. It isn't extrapolated to a complete basis. Transition metals' outer s and p shells, and the d shells of Ga to Br and In to I, are correlated in these valence bases with no counterpoise correction, which overbinds their saddles and complexes (by up to 26 kJ/mol, or 39%, in a few tests in MP2).", "thermal_terms": "Ideal gases at 1 bar, of rigid rotors with unscaled harmonic vibrations, each in one conformer. The entropy of modes under about 100 cm⁻¹ is damped by Grimme's formula. All the methods share these terms.", "rates": "Transition-state theory from the free reactants over each saddle, with Eckart's tunnelling. That is in series with their meeting, as hard spheres 5 Å across, and with the products' parting, by detailed balance with such a meeting (or for a single product, with its falling apart at kT/h). They're forward rates, in the limit of high pressure, with any complex in a steady state. An error of 10 kJ/mol changes one eightfold at 300 °C. The shared entropies' error can be tenfold too, and isn't in the spread."}, "known_errors": ["Against measurements on small molecules, ωB97M-V missed three of our five marks. Its reaction enthalpies are off by 7 kJ/mol on average (8%) in 27 cases with no transition metal, which passed, and by 20 (24%) in 14 with one, which missed. Its 16 rates of abstraction are off threefold on average, which passed. Its 12 other rates are off twentyfold, and their changes between like cases by 106%, which missed. The worst are its only two of transition metals: Ti(NMe2)4 with NH3 is ten million times too slow, for no known reason, and Fe(CO)4 with H2, which changes spin, 20,000 times too fast. Its 20 activation energies are off by 7 kJ/mol (42%), which missed. In that order CCSD(T), which lacks that Ti case, is off by 6%, 16%, elevenfold, eightfold and 21%. Four more cases have no calculated rate. Nearly all the rates are of silanes and germanes, and none is of Mo, W, Ru, Rh or Ir, nor of an exchange between centres, a silylation, an addition to an oxo or a transfer of O.", "In 47 random cases with a rate, most of them small, a separate search from other random starts gave one over ten times higher in 1 (2%), by 300,000 times, and over ten times lower in 2.", "DFT refines only the potential's lowest saddle for a stage, unless that fails. "], "molecules": {"Pt(CH3)2(CO)2": {"spin": "singlet", "reacting_bonds": ["Pt–C 2.09 Å, order 0.88"], "charges_e": ["Pt +0.27"], "dipole_D": 1.46, "symmetry_number": 2}, "SiH4": {"spin": "singlet", "reacting_bonds": ["H–Si 1.48 Å, order 0.96"], "dipole_D": 0.0, "symmetry_number": 12}, "Pt(SiH3)(CH3)(CO)2": {"spin": "singlet", "reacting_bonds": ["Pt–Si 2.36 Å, order 0.83"], "charges_e": ["Pt +0.19"], "dipole_D": 2.57, "symmetry_number": 1}, "CH4": {"spin": "singlet", "reacting_bonds": ["H–C 1.10 Å, order 1.00"], "dipole_D": 0.0, "symmetry_number": 12}}, "reaction_enthalpy_at_298_K_kJ_mol": {"ωB97M-V": -91.4, "PW6B95-D3(BJ)": -92.8, "PBE0-D3(BJ)": -92.2, "r²SCAN-D4": -85.7, "CCSD(T)": -83.8, "range": "9.0 kJ/mol, 10% of their mean size", "signs": "agree"}, "of_which_zero_point_kJ_mol": 5.2, "reaction_entropy_at_298_K_J_mol_K": -4.1, "ωB97M-V_reaction_free_energy_at_1_bar_kJ_mol": {"100 °C": -89.7, "200 °C": -89.2, "300 °C": -88.6, "400 °C": -87.9}, "paths": [{"whole_spin": "singlet", "tries": 128, "path": "The lowest found. A lower one may exist.", "stages": [{"saddle_between": "the reactants' complex and an intermediate that of the reacting bonds has only the old Pt–C and the new Pt–Si, by descents in DFT", "imaginary_mode_cm-1": "258i", "enthalpy_over_the_free_reactants_at_298_K_kJ_mol": {"ωB97M-V": 91.4, "PW6B95-D3(BJ)": 95.8, "PBE0-D3(BJ)": 80.8, "r²SCAN-D4": 79.9, "CCSD(T)": 87.8, "range": "15.9 kJ/mol, 18% of their mean size", "signs": "agree"}, "of_which_zero_point_kJ_mol": 5.1, "entropy_at_298_K_J_mol_K": -146.4, "parting": ["Pt–C 2.10 Å, order 0.83", "H–Si 1.70 Å, order 0.63"], "forming": ["Pt–Si 2.55 Å, order 0.40", "H–C 2.68 Å, order 0.00"], "other_bonds_between_the_two": ["Pt–H 1.73 Å, order 0.33"], "charge_on_the_first_reactants_atoms_e": 0.07, "structure_Å": "Pt 0.00 0.00 0.00; C -0.93 0.43 -1.84; H -1.94 0.01 -1.90; H -0.98 1.51 -2.00; H -0.33 -0.01 -2.65; C 1.61 1.16 -0.88; H 1.30 2.21 -0.92; H 1.79 0.81 -1.91; H 2.56 1.09 -0.33; C 1.11 -0.12 1.62; O 1.80 -0.16 2.52; C -1.67 0.55 0.82; O -2.65 0.93 1.24; Si -0.57 -2.46 -0.33; H -2.02 -2.32 -0.61; H -0.05 -3.40 -1.37; H -0.36 -3.11 0.99; H 0.69 -1.40 -0.74"}, {"saddle_between": "an intermediate that of the reacting bonds has only the old Pt–C and the new Pt–Si and the products' complex, by descents in DFT", "imaginary_mode_cm-1": "1017i", "enthalpy_over_the_free_reactants_at_298_K_kJ_mol": {"ωB97M-V": 92.4, "PW6B95-D3(BJ)": 101.5, "PBE0-D3(BJ)": 85.1, "r²SCAN-D4": 85.8, "CCSD(T)": 92.3, "range": "16.4 kJ/mol, 18% of their mean size", "signs": "agree"}, "of_which_zero_point_kJ_mol": 3.7, "entropy_at_298_K_J_mol_K": -138.4, "parting": ["Pt–C 2.27 Å, order 0.44", "H–Si 3.21 Å, order 0.00"], "forming": ["Pt–Si 2.39 Å, order 0.73", "H–C 1.57 Å, order 0.41"], "other_bonds_between_the_two": ["Pt–H 1.60 Å, order 0.57", "C–Si 2.90 Å, order 0.16"], "charge_on_the_first_reactants_atoms_e": 0.16, "structure_Å": "Pt 0.00 0.00 0.00; C -0.38 1.69 -1.46; H -1.44 1.82 -1.74; H -0.08 2.51 -0.80; H 0.24 1.73 -2.36; C 2.04 0.15 -0.52; H 2.31 1.21 -0.57; H 2.22 -0.31 -1.51; H 2.72 -0.34 0.20; C 0.49 0.78 1.83; O 0.91 1.04 2.85; C -1.86 -0.53 0.31; O -2.93 -0.87 0.46; Si 0.69 -2.26 0.35; H 1.39 -2.81 -0.83; H 1.64 -2.36 1.50; H -0.43 -3.20 0.66; H -0.24 0.13 -1.58"}], "lowest_complexes_found": [{"what": "an intermediate that of the reacting bonds has only the old Pt–C and the new Pt–Si", "enthalpy_over_the_free_reactants_at_298_K_kJ_mol": {"ωB97M-V": 32.6, "PW6B95-D3(BJ)": 44.1, "PBE0-D3(BJ)": 26.9, "r²SCAN-D4": 27.0, "range": "17.2 kJ/mol, 53% of their mean size", "signs": "agree"}, "entropy_at_298_K_J_mol_K": -140.5, "parting": ["Pt–C 2.10 Å, order 0.82", "H–Si 2.72 Å, order 0.06"], "forming": ["Pt–Si 2.41 Å, order 0.71", "H–C 2.49 Å, order 0.06"], "other_bonds_between_the_two": ["Pt–H 1.57 Å, order 0.80", "C–Si 4.55 Å, order 0.17"], "charge_on_the_first_reactants_atoms_e": 0.21}]}], "rates": {"°C": [100, 200, 300, 400], "log10_rate_constant_cm3_per_molecule_and_s": {"ωB97M-V": [-27.0, -24.1, -22.3, -20.9], "PW6B95-D3(BJ)": [-27.8, -24.8, -22.8, -21.4], "PBE0-D3(BJ)": [-25.6, -23.1, -21.4, -20.2], "r²SCAN-D4": [-25.6, -23.1, -21.4, -20.2], "CCSD(T)": [-26.6, -23.9, -22.0, -20.7], "range": [2.2, 1.7, 1.4, 1.2]}, "ωB97M-V_log10_chance_per_collision": [-17.6, -14.8, -13.0, -11.7], "ωB97M-V_limited_at_300_°C_by": "a saddle", "ωB97M-V_tunnelling_factor_at_the_highest_saddle": [2.1, 1.5, 1.3, 1.2]}, "run_times": ["search over shapes, conformers and spins, with the learned potential OrbMol-v2, 4 runs (5 to 13 atoms): 9 to 45 s each on 4 vCPUs (AMD EPYC, Intel Xeon).", "ωB97X-D3(BJ) relaxations and vibrations, and single points in four functionals, in PySCF, 2 runs (13 atoms): 477 to 626 s each on 8 vCPUs (AMD EPYC, Intel Xeon).", "ωB97X-D3(BJ) relaxations and vibrations, and single points in four functionals, in PySCF, 2 runs (5 atoms): 15 to 24 s each on 4 vCPUs (AMD EPYC).", "search for a reaction's path, with the learned potential OrbMol-v2, 2 runs (18 atoms): 609 to 720 s each on 16 vCPUs (AMD EPYC).", "ωB97X-D3(BJ) saddle search and vibrations, and single points in four functionals, in PySCF, 2 runs (18 atoms): 2,931 to 3,632 s each on 8 vCPUs (AMD EPYC, Intel Xeon).", "ωB97X-D3(BJ) relaxation of a complex, its vibrations, and single points in four functionals, in PySCF (18 atoms): 1,391 s on 8 vCPUs (AMD EPYC).", "CCSD(T) in a triple-zeta basis, and MP2 in that and a quadruple-zeta one, in PySCF, 2 runs (18 atoms): 4,125 to 6,389 s each on 32 vCPUs (AMD EPYC).", "CCSD(T) in a triple-zeta basis, and MP2 in that and a quadruple-zeta one, in PySCF, 2 runs (13 atoms): 2,012 to 2,354 s each on 16 vCPUs (AMD EPYC, Intel Xeon).", "CCSD(T) in a triple-zeta basis, and MP2 in that and a quadruple-zeta one, in PySCF, 2 runs (5 atoms): 7 to 38 s each on 4 vCPUs (AMD EPYC)."]}